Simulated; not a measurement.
{"formula": "Sc10B2Cl15", "space_group": "P-1", "property": "orbital make-up of the electronic states", "method": {"name": "r²SCAN, with Löwdin's projections of the states", "program": "our DFT code", "known_error": "In our tests on 61 crystals, our DFT code and VASP agreed within 0.05 eV on a centre and 1 point on a share nine times in ten, but another choice of orbitals often changes a share by 10 to 60% of itself, and typically moves a centre by 0.1 eV, or by 0.3 for an early metal's d and 0.7 for a metal's p."}, "notes": ["Our DFT code projects the states on free atoms' orbitals, made orthogonal by Löwdin's method, and our own script averages over energy, so counts and shares are approximate.", "A shell's centre is the mean energy of the middle 80% of its filled states, over all its element's atoms, and its marks are the means around their 10% and 90% points. Its count includes its share of the bonds, so a formally empty shell has one too.", "Energies are from the Fermi level, and states are counted down to −17 eV. A shell may have gaps between its marks, so its centre is a mean and needn't be a level. Weight in a distant band can pull a mark far out, and the centre too.", "Densities of states are of both spins, and are converged to about 5%, except beside narrow peaks and in dips. Those at the Fermi level are averaged over about 0.1 eV, so beside a steep edge they take in its tail.", "The rest of the states lies in shells that aren't named, such as most elements' outer s, or in no orbital, as between the atoms. Most metals' empty p shells aren't projected on, so their neighbours' counts and shares take in part of that weight.", "The d shell of Sc is wide enough to take in part of the neighbours' states, so its weight in the filled states and at the Fermi level can be too high."], "values": {"filled_shells": {"Sc 3d": {"electrons_per_atom": 1.7, "centre_eV": -3.04, "lower_mark_eV": -6.7, "upper_mark_eV": -0.2}, "B 2p": {"electrons_per_atom": 2.8, "centre_eV": -1.9, "lower_mark_eV": -2.9, "upper_mark_eV": -1.6}, "Cl 3p": {"electrons_per_atom": 5.5, "centre_eV": -5.9, "lower_mark_eV": -7.2, "upper_mark_eV": -4.8}}, "states_at_the_fermi_level_per_eV_per_atom": 0.35, "mean_states_per_eV_per_atom_in_ranges_from_the_fermi_level": {"−1.5 to 0 eV": 0.12, "−0.3 to 0 eV": 0.47, "0 to 0.3 eV": 0.18, "0 to 1.5 eV": 0.43}, "shares_at_the_fermi_level_percent": {"Sc 3d": 92, "Cl 3p": 4, "the rest": 3}, "states_at_the_fermi_level_per_eV_per_atom_of_its_element": {"Sc 3d": 0.86, "B 2p": 0.016, "Cl 3p": 0.025}}, "structure": {"cell": {"a": 8.115, "b": 8.894, "c": 9.59, "alpha": 90.85, "beta": 114.64, "gamma": 111.08}, "sites": [["Sc", "2i", 0.1962, 0.5885, 0.7218], ["Sc", "2i", 0.2717, 0.9233, 0.9501], ["Sc", "2i", 0.3221, 0.2542, 0.1797], ["Sc", "2i", 0.4127, 0.9576, 0.6704], ["Sc", "2i", 0.474, 0.2961, 0.901], ["B", "2i", 0.4681, 0.8207, 0.8783], ["Cl", "1a", 0, 0, 0], ["Cl", "2i", 0.0562, 0.3426, 0.2264], ["Cl", "2i", 0.1136, 0.6984, 0.4714], ["Cl", "2i", 0.1699, 0.0579, 0.7031], ["Cl", "2i", 0.2376, 0.4124, 0.9443], ["Cl", "2i", 0.2949, 0.7655, 0.1813], ["Cl", "2i", 0.3607, 0.1154, 0.4152], ["Cl", "2i", 0.4097, 0.4659, 0.6611]], "relaxed_in": "r²SCAN", "starting_structure": "a guess, made by putting other elements into another crystal's structure, and relaxing or resizing it with learned potentials"}, "ground_state": {"method": "r²SCAN", "program": "our DFT code", "energy_above_hull_meV_per_atom": 0, "magnetic_order": "none"}, "notes_on_the_results": {"notes": ["Within 1.5 eV of the Fermi level the density of states, per eV and atom and averaged over about 0.1 eV, is highest (0.88) at the upper end of that range. Unaveraged, it is under 0.002, as in a gap or a very light band, from about −1.52 to −0.52 eV."]}, "run_times": {"this_property": ["Our DFT code, r²SCAN single point with density of states (27 atoms, 120 k-points, 640-point k-mesh for the density of states): 4.5 min on 16 vCPUs (Intel Xeon)."]}}